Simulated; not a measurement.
{"material": "F-43m ZnTe(110) on P4₂/nmc ZrO₂(100)", "family": "junctions of semiconductors and insulators", "design": {"substrate": "ZrO2 P4_2/nmc", "film": "ZnTe", "fit": 1}, "method": "One abrupt interface between two stoichiometric slabs in vacuum, at 0 K, with the film strained to the substrate. Indices are on the axes of each space group's standard setting. Each crystal was relaxed beforehand in r²SCAN+rVV10 in VASP. The learned potential PET-MAD ranked its faces and endings, and with D3 chose the arrangement, and but for magnetic metals and some other magnets set the film's thinning and inner displacements and each slab's far face, which DFT holds as they are. r²SCAN+rVV10 in our DFT code (PAW, 480 eV, dipole correction) relaxed up to 6 Å on each side of the interface, and the same atoms of each slab alone, for up to three pairs of endings. The values are those of the pair with the highest work of separation less the cost of its two cuts, which is the potential's less what the bare slabs gain in DFT. Band edges are those of the unstrained bulk crystals in HSE06, plus any spin–orbit shift from r²SCAN in VASP, lined up by the atoms' potentials in each slab's middle, and followed to the interface along any field there.", "check_against_measurements": {"summary": "The valence offsets were compared with published measurements on 103 pairs, whatever face was measured, and the conduction offsets on 40, many of them derived from measured gaps. They were 0.91 and 0.93 eV off (root mean square). Half of the valence offsets were within 0.38 eV, but 19 missed by over 1 eV, and the worst by 3.9 eV. Sorted afterwards, those with a face that is said to be made neutral by a partly filled plane, or with a warning of a field, did no better than predicting no change, and those with a gap of over 6 eV were about 1.2 eV off. The work and the dipole are unchecked. About a fifth of the library was added after this comparison: most of its magnets, ordered alloys and semimetals, every crystal of over 24 atoms, and those with Pr, Nd or a noble gas.", "properties": {"valence offset": {"bar": "missed, with a mean error in a change of 0.92 eV, against a bar of 0.35 and 1.76 for predicting no change", "least_change_taken_as_resolved": "0.95 eV"}, "conduction offset": {"bar": "missed, with a mean error in a change of 0.70 eV, against a bar of 0.35 and 1.42 for predicting no change", "least_change_taken_as_resolved": "0.95 eV"}}}, "known_limit": "Our DFT code often warns that a k-mesh, which is shifted off Γ, lacks the crystal's symmetry. For 107 bulk crystals with that warning, the HSE06 gaps were within 0.1 eV of VASP's. Its effect on the slabs is untested.", "warnings": ["Nothing tests how far the two crystals would react in time, or whether this interface could be grown. Other faces, endings or oxygen contents can give very different values."], "substrate": {"formula": "ZrO2", "space_group": "P4_2/nmc", "lattice_lengths_A": [3.596, 3.596, 5.201], "face": "(100)", "cells_in_the_ending": 1, "outer_planes_before_relaxing": "ZrO₂, ZrO₂ at 1.8 Å", "on_the_relaxed_bare_face": "each element's outermost atom lies at a depth of 0.0 Å for O and 0.3 Å for Zr", "hse06_gap_eV": 5.69, "r2scan_rvv10_gap_without_spin_orbit_coupling_eV": 4.58, "spin_orbit_coupling_included": true, "bare_ionisation_energy_eV": 7.11, "bare_electron_affinity_eV": 1.41}, "film": {"formula": "ZnTe", "space_group": "F-43m", "lattice_lengths_A": [6.085, 6.085, 6.085], "face": "(110)", "cells_in_the_ending": 1, "outer_planes_before_relaxing": "ZnTe, ZnTe at 2.2 Å", "on_the_relaxed_bare_face": "each element's outermost atom lies at a depth of 0.0 Å for Te and 0.7 Å for Zn", "note": "The lattice lengths are the unstrained crystal's, and the bare levels the strained film's.", "hse06_gap_eV": 2.03, "r2scan_rvv10_gap_without_spin_orbit_coupling_eV": 1.83, "spin_orbit_coupling_included": true, "bare_ionisation_energy_eV": 5.39, "bare_electron_affinity_eV": 3.35}, "fit": "2 cells of ZnTe(110) on 3 of ZrO₂(100), with [001] along [011], in 56.1 Å² and 135 atoms; the film is strained by +4.7% and +2.4% in the plane and −2.1% along its normal", "values": {"valence_offset_eV": 2.94, "conduction_offset_eV": -0.72, "work_of_separation_J_per_m2": 0.59, "shortest_distance_across_A": 1.96, "interface_dipole_eV": 1.22, "alignment": "straddling (type I), with the lower conduction edge in ZnTe and the higher valence edge in ZnTe"}, "standard_errors": {}, "definitions": {"valence_offset_eV": "The film's valence edge less the substrate's.", "conduction_offset_eV": "The film's conduction edge less the substrate's.", "work_of_separation_J_per_m2": "The energy to part the interface into two relaxed slabs, with the film still strained.", "shortest_distance_across_A": "The shortest distance between an atom of the substrate and one of the film.", "interface_dipole_eV": "How far joining raises the film's levels against the substrate's, from where a common vacuum level puts them."}, "search": ["the learned potential PET-MAD, with D3's dispersion, relaxed 32 placings, and has a work of separation of 0.64 J/m² for this one", "ZrO₂ ends, before relaxing and in one cell of its face, in ZrO₂, ZrO₂ at 1.8 Å", "ZnTe ends, before relaxing and in one cell of its face, in ZnTe, ZnTe at 2.2 Å"], "other_endings": [], "bonding": "shortest distance across 1.96 Å (Zn–O, the film's atom first); contacts within 1.17 times their covalent radii and 0.7 Å of both atoms' shortest: Zn–O 3.6 per nm² at 1.96–2.02 Å, Te–Zr 3.6 per nm² at 3.01 Å", "structure": {"cell_A": [[3.596, 5.201, 0.0], [-7.192, 5.201, 0.0], [0.0, 0.0, 50.4]], "symbols": "Zr O O Zr O O Zr O O Zr O O Zr O O Zr O O Zr O O Zr O O Zr O O Zr O O Zr O O Zr O O Zr O O Zr O O Zr O O Zr O O Zr O O Zr O O Zr O O Zr O O Zr O O Zr O O Zr O O Zr O O Zr O O Zr O O Zr O O Zr O O Zr O O Zr O O Zr O O Zr O O Zr O O Zn Te Zn Te Zn Te Zn Te Zn Te Zn Te Zn Te Zn Te Zn Te Zn Te Zn Te Zn Te Zn Te Zn Te Zn Te Zn Te Zn Te Zn Te", "substrate_atoms": 99, "positions_from_the_learned_potential_A": [[-3.6, 7.31, 6.86], [-1.8, 6.18, 6.52], [-1.8, 8.63, 6.58], [-1.8, 4.76, 8.13], [-3.59, 5.95, 8.38], [-3.6, 8.59, 8.42], [-3.59, 7.75, 10.35], [-1.8, 6.8, 10.35], [-5.4, 4.19, 10.19], [-1.8, 5.2, 12.04], [-3.6, 6.24, 12.04], [-3.6, 8.84, 12.04], [-3.6, 7.8, 13.83], [-1.8, 6.76, 13.83], [-5.39, 4.16, 13.83], [-1.8, 5.2, 15.63], [-3.6, 6.24, 15.63], [-3.6, 8.84, 15.63], [-3.6, 7.8, 17.43], [-1.8, 6.76, 17.43], [-5.39, 4.16, 17.43], [-1.8, 5.2, 19.23], [-3.6, 6.24, 19.23], [-3.6, 8.84, 19.23], [-3.61, 7.7, 20.91], [-1.79, 6.87, 20.82], [-5.2, 4.2, 21.08], [-1.74, 4.82, 23.18], [-3.57, 6.16, 22.76], [-3.63, 8.82, 22.63], [-3.59, 7.62, 24.27], [-1.95, 6.33, 24.72], [-1.92, 8.85, 24.48], [-0.0, 2.11, 6.86], [-5.39, 6.18, 6.52], [1.8, 3.43, 6.58], [-5.39, 4.76, 8.13], [0.0, 0.75, 8.38], [-0.0, 3.39, 8.42], [0.0, 2.55, 10.35], [-5.39, 6.8, 10.35], [1.8, 4.19, 10.19], [-5.39, 5.2, 12.04], [0.0, 1.04, 12.04], [0.0, 3.64, 12.04], [0.0, 2.6, 13.83], [-5.39, 6.76, 13.83], [1.8, 4.16, 13.83], [-5.39, 5.2, 15.63], [0.0, 1.04, 15.63], [0.0, 3.64, 15.63], [0.0, 2.6, 17.43], [-5.39, 6.76, 17.43], [1.8, 4.16, 17.43], [-5.39, 5.2, 19.23], [0.0, 1.04, 19.23], [0.0, 3.64, 19.23], [-0.0, 2.61, 20.95], [-5.44, 6.76, 20.98], [1.68, 4.2, 21.03], [-5.34, 4.98, 22.94], [0.12, 0.88, 23.04], [-0.07, 3.49, 22.83], [0.14, 2.33, 24.54], [-5.14, 6.37, 24.92], [1.86, 3.69, 24.52], [-0.0, 7.31, 6.86], [1.8, 6.18, 6.52], [-1.8, 3.43, 6.58], [1.8, 4.76, 8.13], [0.0, 5.95, 8.38], [-3.6, 3.39, 8.42], [0.0, 7.75, 10.35], [-1.8, 1.6, 10.35], [-1.8, 4.19, 10.19], [1.8, 5.2, 12.04], [0.0, 6.24, 12.04], [-3.6, 3.64, 12.04], [-3.6, 2.6, 13.83], [-1.8, 1.56, 13.83], [-1.8, 4.16, 13.83], [1.8, 5.2, 15.63], [0.0, 6.24, 15.63], [-3.6, 3.64, 15.63], [-3.6, 2.6, 17.43], [-1.8, 1.56, 17.43], [-1.8, 4.16, 17.43], [1.8, 5.2, 19.23], [0.0, 6.24, 19.23], [-3.6, 3.64, 19.23], [0.02, 7.79, 20.97], [-1.77, 1.55, 21.13], [-1.84, 4.21, 21.07], [1.8, 5.08, 22.95], [-0.16, 6.08, 22.79], [-3.45, 3.52, 22.99], [-0.24, 7.4, 24.48], [-1.93, 1.45, 24.42], [-1.1, 3.92, 25.05], [-5.11, 5.75, 43.19], [-0.42, 0.88, 43.88], [2.34, 4.84, 41.7], [-3.93, 7.49, 41.64], [-4.85, 6.13, 39.53], [-0.34, 0.98, 39.56], [2.35, 4.84, 37.44], [-3.93, 7.49, 37.44], [-4.84, 6.14, 35.34], [-0.33, 0.98, 35.34], [2.35, 4.84, 33.23], [-3.93, 7.49, 33.23], [-4.82, 6.2, 31.06], [-0.32, 0.97, 31.15], [2.33, 4.75, 29.11], [-3.92, 7.45, 28.85], [-5.05, 5.83, 26.84], [-0.34, 1.18, 27.26], [-1.51, 3.15, 43.19], [-4.01, 3.48, 43.88], [-1.25, 7.44, 41.7], [-0.34, 4.89, 41.64], [-1.25, 3.53, 39.53], [-3.94, 3.58, 39.56], [-1.24, 7.44, 37.44], [-0.33, 4.89, 37.44], [-1.24, 3.54, 35.34], [-3.93, 3.58, 35.34], [-1.24, 7.44, 33.23], [-0.33, 4.89, 33.23], [-1.25, 3.51, 31.13], [-3.92, 3.64, 31.19], [-1.29, 7.42, 29.19], [-0.31, 4.94, 29.07], [-1.28, 3.75, 26.98], [-3.85, 3.53, 27.17]], "relaxed_positions_A": [[-3.6, 7.31, 6.86], [-1.8, 6.18, 6.52], [-1.8, 8.63, 6.58], [-1.8, 4.76, 8.13], [-3.59, 5.95, 8.38], [-3.6, 8.59, 8.42], [-3.59, 7.75, 10.35], [-1.8, 6.8, 10.35], [-5.4, 4.19, 10.19], [-1.8, 5.2, 12.04], [-3.6, 6.24, 12.04], [-3.6, 8.84, 12.04], [-3.6, 7.8, 13.83], [-1.8, 6.76, 13.83], [-5.39, 4.16, 13.83], [-1.8, 5.2, 15.63], [-3.6, 6.24, 15.63], [-3.6, 8.84, 15.63], [-3.6, 7.8, 17.43], [-1.8, 6.76, 17.43], [-5.39, 4.16, 17.43], [-1.8, 5.2, 19.23], [-3.6, 6.24, 19.23], [-3.6, 8.84, 19.23], [-3.61, 7.7, 20.92], [-1.79, 6.87, 20.82], [-5.21, 4.2, 21.08], [-1.74, 4.83, 23.18], [-3.58, 6.18, 22.75], [-3.62, 8.83, 22.66], [-3.6, 7.61, 24.28], [-1.95, 6.32, 24.71], [-1.9, 8.83, 24.49], [-0.0, 2.11, 6.86], [-5.39, 6.18, 6.52], [1.8, 3.43, 6.58], [-5.39, 4.76, 8.13], [0.0, 0.75, 8.38], [-0.0, 3.39, 8.42], [0.0, 2.55, 10.35], [-5.39, 6.8, 10.35], [1.8, 4.19, 10.19], [-5.39, 5.2, 12.04], [0.0, 1.04, 12.04], [0.0, 3.64, 12.04], [0.0, 2.6, 13.83], [-5.39, 6.76, 13.83], [1.8, 4.16, 13.83], [-5.39, 5.2, 15.63], [0.0, 1.04, 15.63], [0.0, 3.64, 15.63], [0.0, 2.6, 17.43], [-5.39, 6.76, 17.43], [1.8, 4.16, 17.43], [-5.39, 5.2, 19.23], [0.0, 1.04, 19.23], [0.0, 3.64, 19.23], [-0.0, 2.61, 20.96], [-5.43, 6.77, 20.95], [1.7, 4.19, 21.03], [-5.34, 4.98, 22.97], [0.12, 0.91, 22.99], [-0.07, 3.51, 22.82], [0.13, 2.33, 24.52], [-5.17, 6.35, 24.89], [1.85, 3.68, 24.51], [-0.0, 7.31, 6.86], [1.8, 6.18, 6.52], [-1.8, 3.43, 6.58], [1.8, 4.76, 8.13], [0.0, 5.95, 8.38], [-3.6, 3.39, 8.42], [0.0, 7.75, 10.35], [-1.8, 1.6, 10.35], [-1.8, 4.19, 10.19], [1.8, 5.2, 12.04], [0.0, 6.24, 12.04], [-3.6, 3.64, 12.04], [-3.6, 2.6, 13.83], [-1.8, 1.56, 13.83], [-1.8, 4.16, 13.83], [1.8, 5.2, 15.63], [0.0, 6.24, 15.63], [-3.6, 3.64, 15.63], [-3.6, 2.6, 17.43], [-1.8, 1.56, 17.43], [-1.8, 4.16, 17.43], [1.8, 5.2, 19.23], [0.0, 6.24, 19.23], [-3.6, 3.64, 19.23], [0.02, 7.79, 20.98], [-1.77, 1.55, 21.1], [-1.84, 4.2, 21.07], [1.79, 5.07, 22.95], [-0.17, 6.1, 22.77], [-3.45, 3.53, 23.0], [-0.24, 7.4, 24.48], [-1.93, 1.44, 24.39], [-1.12, 3.9, 25.04], [-5.12, 5.73, 43.21], [-0.43, 0.85, 43.9], [2.33, 4.82, 41.73], [-3.94, 7.47, 41.67], [-4.86, 6.11, 39.55], [-0.35, 0.95, 39.58], [2.34, 4.82, 37.47], [-3.94, 7.46, 37.47], [-4.85, 6.12, 35.36], [-0.34, 0.96, 35.36], [2.34, 4.82, 33.25], [-3.94, 7.46, 33.25], [-4.82, 6.18, 31.08], [-0.32, 0.96, 31.19], [2.34, 4.74, 29.17], [-3.94, 7.43, 28.86], [-5.1, 5.78, 26.83], [-0.4, 1.1, 27.22], [-1.52, 3.13, 43.21], [-4.02, 3.45, 43.9], [-1.26, 7.42, 41.73], [-0.35, 4.87, 41.67], [-1.26, 3.51, 39.55], [-3.95, 3.55, 39.58], [-1.25, 7.42, 37.47], [-0.34, 4.86, 37.47], [-1.25, 3.52, 35.36], [-3.94, 3.56, 35.36], [-1.25, 7.42, 33.25], [-0.34, 4.86, 33.25], [-1.26, 3.5, 31.14], [-3.94, 3.61, 31.21], [-1.3, 7.4, 29.21], [-0.31, 4.93, 29.08], [-1.27, 3.72, 26.99], [-3.85, 3.51, 27.19]], "largest_force_eV_per_A": 0.058}, "run_times": ["structure search with the learned potential PET-MAD and D3 (135 atoms): 534 s on 16 vCPUs (AMD EPYC).", "r²SCAN+rVV10 potentials and edges of a bulk crystal in our DFT code, 2 runs (2 to 6 atoms): 4 s each on 16 vCPUs (AMD EPYC).", "HSE06 band edges of a bulk crystal in our DFT code, 2 runs (2 to 6 atoms): 6 to 26 s each on 16 vCPUs (AMD EPYC, Intel Xeon).", "r²SCAN+rVV10 relaxation of a slab in our DFT code, 3 runs (36 to 135 atoms): 23 to 423 s each on 16 vCPUs (AMD EPYC).", "r²SCAN+rVV10 single point of a slab in our DFT code, 3 runs (36 to 135 atoms): 23 to 215 s each on 16 vCPUs (AMD EPYC)."]}